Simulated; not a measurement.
{"formula": "Li5ThO5", "space_group": "C2/m", "property": "Bader charges", "method": {"name": "r²SCAN, with Bader's analysis of the density", "program": "our DFT code", "known_error": "In our tests on over 100 crystals, our DFT code's and VASP's mean charges of an element differed by 0.01 e in the median, and by about 0.3 e at most, in perchlorates, where our DFT code's match a calculation with all the electrons."}, "notes": ["Sites are numbered by element in the order of the structure's list, and are given only where an element's atoms differ by 0.05 e or more.", "A Bader charge is not an oxidation state: in a salt it's usually smaller, and in an alloy it also counts how the atoms share the space.", "Our own script averages the atoms' charges, and gives any maximum of the density on a bond between two like atoms of a non-metal or metalloid to those atoms.", "Electrons between the atoms, as in an electride, count as an atom's unless the density has a maximum there.", "The values leave out spin–orbit coupling.", "The remaining notes are on the crystal's structure and ground state.", "r²SCAN can give a metal moments that are too large, or that the real one lacks, and can choose the wrong order."], "caution": "The crystal's structure or ground state is in some doubt; see the notes after the results.", "structure": {"cell": {"a": 10.544, "b": 4.479, "c": 6.284, "beta": 116.26}, "sites": [["Li", "2a", 0, 0, 0], ["Li", "4i", 0.2729, 0, 0.1667], ["Li", "4i", 0.3119, 0, 0.6368], ["Th", "2c", 0, 0, 0.5], ["O", "2d", 0, 0.5, 0.5], ["O", "4i", 0.1445, 0, 0.3097], ["O", "4i", 0.1986, 0, 0.8262]], "relaxed_in": "r²SCAN", "starting_structure": "a guess, made by putting other elements into a known structure and scaling its cell"}, "values": {"mean_charges_e": {"Li": 0.9, "Th": 2.66, "O": -1.43}, "charges_of_unlike_sites_e": {"O1": -1.39, "O2": -1.58, "O3": -1.3}, "mean_basin_volumes_Å3": {"Li": 3.5, "Th": 17.3, "O": 19.4}}, "ground_state": {"method": "r²SCAN", "program": "our DFT code", "energy_above_hull_meV_per_atom": 192, "magnetic_order": "ferromagnetic", "kind_of_order_is_decided_in_this_method": false}, "notes_on_the_results": {"notes": ["The remaining notes are on the crystal's structure and ground state.", "The magnetic order is undecided, since the lowest states are too close to rank with confidence.", "The ground state's Fermi level lies about 0.4 eV below a gap of about 3.5 eV, with 1 hole between them for every 11 atoms. The crystal's carriers and moments are those of holes in its anions' p bands. A functional without exact exchange spreads such holes too far, and so can a hybrid on the same symmetric structure. A real crystal would probably trap them, on single anions or in bonds between two, and not be a magnetic metal."]}, "run_times": {"this_property": ["Our DFT code, r²SCAN single point with Bader charges (11 atoms, 768 k-points, spin-polarised): 60 s on 16 vCPUs (Intel Xeon)."]}}